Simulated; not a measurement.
{"formula": "YRhPdGe2", "space_group": "P4/nmm", "property": "Bader charges", "method": {"name": "r²SCAN, with Bader's analysis of the density", "program": "our DFT code", "known_error": "In our tests on over 100 crystals, our DFT code's and VASP's mean charges of an element differed by 0.01 e in the median, and by about 0.3 e at most, in perchlorates, where our DFT code's match a calculation with all the electrons."}, "notes": ["A Bader charge is not an oxidation state: in a salt it's usually smaller, and in an alloy it also counts how the atoms share the space.", "Our own script averages the atoms' charges, and gives any maximum of the density on a bond between two like atoms of a non-metal or metalloid to those atoms.", "Electrons between the atoms, as in an electride, count as an atom's unless the density has a maximum there."], "values": {"mean_charges_e": {"Y": 1.8, "Rh": -0.71, "Pd": -1.03, "Ge": -0.03}, "mean_basin_volumes_Å3": {"Y": 15.7, "Rh": 19.0, "Pd": 21.0, "Ge": 16.9}}, "structure": {"origin_choice": 2, "cell": {"a": 4.129, "c": 10.487}, "sites": [["Y", "2c", 0.25, 0.25, 0.2461], ["Rh", "2a", 0.75, 0.25, 0], ["Pd", "2c", 0.25, 0.25, 0.641], ["Ge", "2b", 0.75, 0.25, 0.5], ["Ge", "2c", 0.25, 0.25, 0.8733]], "relaxed_in": "r²SCAN", "starting_structure": "a guess, made by putting other elements into another crystal's structure, and relaxing or resizing it with learned potentials"}, "ground_state": {"method": "r²SCAN", "program": "our DFT code", "energy_above_hull_meV_per_atom": 24, "magnetic_order": "none"}, "run_times": {"this_property": ["Our DFT code, r²SCAN single point with Bader charges (10 atoms, 486 k-points): 30 s on 4 vCPUs (AMD EPYC)."]}}